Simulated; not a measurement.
{"series": "Thermal ALD from Rh(C2H4)2(acac) and H2O", "what_changes": "the film or its face", "about": "These values are gathered from the members' own records, and the series may have further members that aren't given here. A pair of members is compared in the methods that have both. The methods disagree on it if two put it in opposite orders, each by more than any stated margin, and it's otherwise too close to tell if one is within that margin. Signs are counted likewise. A percentage is null where the mean size is within the margin. Agreement between methods doesn't show that they're right.", "quantities": [{"quantity": "the lowest temperature at which the film grows, limited or not, in K", "methods_and_checks": ["Our own mean-field simulations of thermal ALD on one face of the film, every 25 °C from 50 to 650 °C, with rate constants from plane-wave DFT: rev-vdW-DF2's structures and vibrations, and each functional's single points. Doses are 10 Pa of the precursor for 2 s and 100 Pa of each co-reactant for 10 s. optB88-vdW is close kin to rev-vdW-DF2, and RPBE has no dispersion, which can give a molecule a false barrier to landing. The model has only the film's own surface and buries free carbon only where a quantity says so, so it can miss the decomposition that ends a real window. It assumes that by-products never return, so that an uphill cycle can run, that a dose of Si or B limits itself, and that just one layer of a compound film can react in a cycle, and mixes freely. It also assumes that H and a co-reactant's own species don't crowd the precursor's, though in DFT's layers they do. Many windows rest on that, so a note gives rev-vdW-DF2's value with shared crowding where it differs. Each cycle has its own list of steps, whose choice can change a carbon-bearing precursor's growth hundreds of times, and decide whether there is any. A full layer can jam, since a step's products need their whole size in it, which can give a false lack of growth. Growth can be very sensitive to those sizes: making one residue 7% smaller cut one cycle's a hundredfold, and giving fragments that differ only in H their own sizes, in place of one, moved some onsets by over 200 K, in several functionals alike. Growth counts as the film's where it's near its composition, the precursor doesn't go on depositing with its residues, and no one foreign solid stays favoured, with over one atom a nm² of its foreign elements on the face, through all the doses (in unlimited growth, the precursor's) of the last cycle, or of most of the last ones where they swing. One usually is after some dose, so a real film may be impure. Growth doesn't count as self-limited where a longer dose of the precursor, or of a co-reactant with Al or Zn, was found to raise the deposit steeply, to several layers. All four functionals put every checked deposition from a halide, a carbonyl or RuO4 too far uphill, by about half of its enthalpy's mean size, so a lack of growth, or etching, may be false even where they agree. This model missed our pass mark against published processes (70% of each outcome right, and temperatures within 50 K, better than guessing their median and 75% in order). So did an earlier version, whose cases guided its changes. It ran at its own doses, on flat faces, and is fitted to no case, but wasn't built blind to any. Growth counted, self-limited or not, at any temperature that the paper tried, unless one foreign solid stayed favoured. The figures are rev-vdW-DF2's. Its new cases are too few for a pass. Of 6 processes that grew the metal, it grew it in 3, but all of those are just old cases with one more dose. In 6 that grew an oxide or a nitride, it grew no metal, but nothing else either. For 7 precursors, its temperatures of decomposition were a mean 219 K from the published ones (42% of the absolute temperature; +162 K with its sign), or 120 K (23%; +40 K) if their carbon can become graphite, against 85 K for guessing their median. Many of the published ones are only upper bounds, and one is disputed. On the old cases, which are no test of the changes, it grew the metal in 19 of the 24 that did (RPBE in 4, and rev-vdW-DF2 in 2 if every adsorbate crowds every other), and wrongly in 3 of the 11 that didn't. It was off by 78 K (16%; +58 K) in 18 lowest reported temperatures of growth, against 47 K for guessing, and by 267 K (50%; +255 K) in 8 of decomposition, or 126 K (24%; +37 K) with graphite, against 86 K. Temperatures outside 50 to 650 °C count as those ends, and without graphite 9 of the 15 precursors didn't decompose below 650 °C. Most of the processes that grew the metal burn the ligands of Ru, Rh or Ir, and none confirms the model's growth from a chloride, or of a silicide or an aluminide. The model also missed our pass mark on published processes for Co, Cu, Ni, Pt, W and four nitrides, with no silicide or aluminide among them. They were listed beforehand, but the model was then changed after runs on closely related cycles, and a few weren't calculated. In rev-vdW-DF2 it grew the metal in 13 of 15 that did (7 if every adsorbate crowds every other, and 4 in RPBE), though two of those were only a Cu precursor's own decomposition. The count stayed at 13 until more of nitrogen's steps were added, which made it 14, but that came after these results had been seen, so the gain is no test. It grew the metal in just 2 of 12 more that had been set aside as poorer tests. It grew a conducting nitride in 2 of 10 that did, and only from 450 °C. Of 28 that gave an oxide, another nitride or nothing, it wrongly grew the conductor in 11 (4 with that crowding), and nothing in 14. With O₂ or O₃ as the only co-reactant, all 12 processes of Co, Cu, Ni and W really gave oxides, but it gave the metal in 7. It was off by a mean 122 K (23% of the absolute temperature; +89 K with its sign) in 11 lowest reported temperatures of growth, most of all on the nitrides, against 79 K for guessing their median. In 11 temperatures of decomposition, many only bounds and none on Cu or Ni, it was off by 264 K (51%; +264 K), or 135 K (26%; +84 K) with graphite, against 66 K. Those figures count as 650 °C the 2 that didn't grow below that, and the 7 that didn't decompose (1 with graphite)."], "members": [{"member": "Rh(100)", "note": "None up to 923 K in RPBE. With shared crowding, 798 K. The cycles already deposit from 473 K in rev-vdW-DF2 (solid C) and 448 K in optB88-vdW (solid C), and only the favouring of that solid keeps this from counting. How much of it would form wasn't calculated. At 325 °C rev-vdW-DF2 favours solid C after Rh(C2H4)2(acac), by 0.66 eV an atom. The model keeps such atoms on top, for another dose to remove, so a real film may be less pure, or that solid. The precursor's carbon has no sink in the model's main runs, so any that stays shuts the face, and limits the growth by assumption. A lack of deposition by the precursor alone, or a window's upper end, is therefore no sign that it's stable. In the other limit, if its carbon can also become graphite with no barrier, which may be too easy, the precursor alone first goes on depositing at 175 °C in rev-vdW-DF2. Only bare C atoms and chains become graphite, so any other fragments can jam the face, and delay that by over 100 K. Near or below the simulated amounts of O*, DFT's layers rebuild the face or react, so their saturation is unsure, and a real face may go on reacting.", "rev-vdW-DF2": 498.0, "r²SCAN+rVV10": 523.0, "optB88-vdW": 473.0}, {"member": "Rh(111)", "note": "None up to 923 K in RPBE. With shared crowding, 823 K. The cycles already deposit from 473 K in rev-vdW-DF2 (solid C), 498 K in r²SCAN+rVV10 (solid C) and 473 K in optB88-vdW (solid C), and only the favouring of that solid keeps this from counting. How much of it would form wasn't calculated. At 350 °C rev-vdW-DF2 favours solid C after Rh(C2H4)2(acac), by 1.04 eV an atom. The model keeps such atoms on top, for another dose to remove, so a real film may be less pure, or that solid. The precursor's carbon has no sink in the model's main runs, so any that stays shuts the face, and limits the growth by assumption. A lack of deposition by the precursor alone, or a window's upper end, is therefore no sign that it's stable. In the other limit, if its carbon can also become graphite with no barrier, which may be too easy, the precursor alone first goes on depositing at 150 °C in rev-vdW-DF2. Only bare C atoms and chains become graphite, so any other fragments can jam the face, and delay that by over 100 K.", "rev-vdW-DF2": 548.0, "r²SCAN+rVV10": 598.0, "optB88-vdW": 548.0}, {"member": "Rh(211)", "note": "None up to 923 K in RPBE. With shared crowding, 698 K. The cycles already deposit from 423 K in rev-vdW-DF2 (solid C), 448 K in r²SCAN+rVV10 (solid C) and 398 K in optB88-vdW (solid C), and only the favouring of that solid keeps this from counting. How much of it would form wasn't calculated. At 300 °C rev-vdW-DF2 favours solid C after Rh(C2H4)2(acac), by 0.88 eV an atom. The model keeps such atoms on top, for another dose to remove, so a real film may be less pure, or that solid. In the model all sites are alike, and each fragment and top has the best place that was found, so on this face every site can act as the step's edge, and the terraces have no paths of their own. The precursor's carbon has no sink in the model's main runs, so any that stays shuts the face, and limits the growth by assumption. A lack of deposition by the precursor alone, or a window's upper end, is therefore no sign that it's stable. In the other limit, if its carbon can also become graphite with no barrier, which may be too easy, the precursor alone first goes on depositing at 150 °C in rev-vdW-DF2. Only bare C atoms and chains become graphite, so any other fragments can jam the face, and delay that by over 100 K. Near or below the simulated amounts of C*, DFT's layers rebuild the face or react, so their saturation is unsure, and a real face may go on reacting.", "rev-vdW-DF2": 473.0, "r²SCAN+rVV10": 473.0, "optB88-vdW": 448.0}], "agreement": {"margin": 25.0, "all methods": {"on_each_member's_sign": {"agree": 3, "disagree": 0}, "on_each_pair's_order": {"agree": 2, "disagree": 0, "too_close_to_tell": 1}}, "r²SCAN+rVV10 against rev-vdW-DF2": {"on_each_member's_sign": {"agree": 3, "disagree": 0}, "on_each_pair's_order": {"agree": 2, "disagree": 0, "too_close_to_tell": 1}, "mean_difference": 25.0, "mean_absolute_difference_as_percent_of_the_mean_size": 4.9, "mean_absolute_difference_in_changes_between_members_as_percent_of_their_mean_size": 66.7}, "optB88-vdW against rev-vdW-DF2": {"on_each_member's_sign": {"agree": 3, "disagree": 0}, "on_each_pair's_order": {"agree": 2, "disagree": 0, "too_close_to_tell": 1}, "mean_difference": -16.7, "mean_absolute_difference_as_percent_of_the_mean_size": 3.3, "mean_absolute_difference_in_changes_between_members_as_percent_of_their_mean_size": 33.3}}}, {"quantity": "the lowest temperature at which one dose of the precursor by itself leaves a C atom a nm² in broken ligands, in K", "methods_and_checks": ["Our own mean-field simulations of thermal ALD on one face of the film, every 25 °C from 50 to 650 °C, with rate constants from plane-wave DFT: rev-vdW-DF2's structures and vibrations, and each functional's single points. Doses are 10 Pa of the precursor for 2 s and 100 Pa of each co-reactant for 10 s. optB88-vdW is close kin to rev-vdW-DF2, and RPBE has no dispersion, which can give a molecule a false barrier to landing. The model has only the film's own surface and buries free carbon only where a quantity says so, so it can miss the decomposition that ends a real window. It assumes that by-products never return, so that an uphill cycle can run, that a dose of Si or B limits itself, and that just one layer of a compound film can react in a cycle, and mixes freely. It also assumes that H and a co-reactant's own species don't crowd the precursor's, though in DFT's layers they do. Many windows rest on that, so a note gives rev-vdW-DF2's value with shared crowding where it differs. Each cycle has its own list of steps, whose choice can change a carbon-bearing precursor's growth hundreds of times, and decide whether there is any. A full layer can jam, since a step's products need their whole size in it, which can give a false lack of growth. Growth can be very sensitive to those sizes: making one residue 7% smaller cut one cycle's a hundredfold, and giving fragments that differ only in H their own sizes, in place of one, moved some onsets by over 200 K, in several functionals alike. Growth counts as the film's where it's near its composition, the precursor doesn't go on depositing with its residues, and no one foreign solid stays favoured, with over one atom a nm² of its foreign elements on the face, through all the doses (in unlimited growth, the precursor's) of the last cycle, or of most of the last ones where they swing. One usually is after some dose, so a real film may be impure. Growth doesn't count as self-limited where a longer dose of the precursor, or of a co-reactant with Al or Zn, was found to raise the deposit steeply, to several layers. All four functionals put every checked deposition from a halide, a carbonyl or RuO4 too far uphill, by about half of its enthalpy's mean size, so a lack of growth, or etching, may be false even where they agree. This model missed our pass mark against published processes (70% of each outcome right, and temperatures within 50 K, better than guessing their median and 75% in order). So did an earlier version, whose cases guided its changes. It ran at its own doses, on flat faces, and is fitted to no case, but wasn't built blind to any. Growth counted, self-limited or not, at any temperature that the paper tried, unless one foreign solid stayed favoured. The figures are rev-vdW-DF2's. Its new cases are too few for a pass. Of 6 processes that grew the metal, it grew it in 3, but all of those are just old cases with one more dose. In 6 that grew an oxide or a nitride, it grew no metal, but nothing else either. For 7 precursors, its temperatures of decomposition were a mean 219 K from the published ones (42% of the absolute temperature; +162 K with its sign), or 120 K (23%; +40 K) if their carbon can become graphite, against 85 K for guessing their median. Many of the published ones are only upper bounds, and one is disputed. On the old cases, which are no test of the changes, it grew the metal in 19 of the 24 that did (RPBE in 4, and rev-vdW-DF2 in 2 if every adsorbate crowds every other), and wrongly in 3 of the 11 that didn't. It was off by 78 K (16%; +58 K) in 18 lowest reported temperatures of growth, against 47 K for guessing, and by 267 K (50%; +255 K) in 8 of decomposition, or 126 K (24%; +37 K) with graphite, against 86 K. Temperatures outside 50 to 650 °C count as those ends, and without graphite 9 of the 15 precursors didn't decompose below 650 °C. Most of the processes that grew the metal burn the ligands of Ru, Rh or Ir, and none confirms the model's growth from a chloride, or of a silicide or an aluminide. The model also missed our pass mark on published processes for Co, Cu, Ni, Pt, W and four nitrides, with no silicide or aluminide among them. They were listed beforehand, but the model was then changed after runs on closely related cycles, and a few weren't calculated. In rev-vdW-DF2 it grew the metal in 13 of 15 that did (7 if every adsorbate crowds every other, and 4 in RPBE), though two of those were only a Cu precursor's own decomposition. The count stayed at 13 until more of nitrogen's steps were added, which made it 14, but that came after these results had been seen, so the gain is no test. It grew the metal in just 2 of 12 more that had been set aside as poorer tests. It grew a conducting nitride in 2 of 10 that did, and only from 450 °C. Of 28 that gave an oxide, another nitride or nothing, it wrongly grew the conductor in 11 (4 with that crowding), and nothing in 14. With O₂ or O₃ as the only co-reactant, all 12 processes of Co, Cu, Ni and W really gave oxides, but it gave the metal in 7. It was off by a mean 122 K (23% of the absolute temperature; +89 K with its sign) in 11 lowest reported temperatures of growth, most of all on the nitrides, against 79 K for guessing their median. In 11 temperatures of decomposition, many only bounds and none on Cu or Ni, it was off by 264 K (51%; +264 K), or 135 K (26%; +84 K) with graphite, against 66 K. Those figures count as 650 °C the 2 that didn't grow below that, and the 7 that didn't decompose (1 with graphite)."], "members": [{"member": "Rh(100)", "note": "None up to 923 K in RPBE. Perhaps lower in rev-vdW-DF2, r²SCAN+rVV10 and optB88-vdW. The precursor's carbon has no sink in the model's main runs, so any that stays shuts the face, and limits the growth by assumption. A lack of deposition by the precursor alone, or a window's upper end, is therefore no sign that it's stable. In the other limit, if its carbon can also become graphite with no barrier, which may be too easy, the precursor alone first goes on depositing at 175 °C in rev-vdW-DF2. Only bare C atoms and chains become graphite, so any other fragments can jam the face, and delay that by over 100 K. Near or below the simulated amounts of O*, DFT's layers rebuild the face or react, so their saturation is unsure, and a real face may go on reacting.", "rev-vdW-DF2": 323.0, "r²SCAN+rVV10": 323.0, "optB88-vdW": 323.0}, {"member": "Rh(111)", "note": "None up to 923 K in RPBE. Perhaps lower in rev-vdW-DF2, r²SCAN+rVV10 and optB88-vdW. The precursor's carbon has no sink in the model's main runs, so any that stays shuts the face, and limits the growth by assumption. A lack of deposition by the precursor alone, or a window's upper end, is therefore no sign that it's stable. In the other limit, if its carbon can also become graphite with no barrier, which may be too easy, the precursor alone first goes on depositing at 150 °C in rev-vdW-DF2. Only bare C atoms and chains become graphite, so any other fragments can jam the face, and delay that by over 100 K.", "rev-vdW-DF2": 323.0, "r²SCAN+rVV10": 323.0, "optB88-vdW": 323.0}, {"member": "Rh(211)", "note": "None up to 923 K in RPBE. Perhaps lower in rev-vdW-DF2, r²SCAN+rVV10 and optB88-vdW. In the model all sites are alike, and each fragment and top has the best place that was found, so on this face every site can act as the step's edge, and the terraces have no paths of their own. The precursor's carbon has no sink in the model's main runs, so any that stays shuts the face, and limits the growth by assumption. A lack of deposition by the precursor alone, or a window's upper end, is therefore no sign that it's stable. In the other limit, if its carbon can also become graphite with no barrier, which may be too easy, the precursor alone first goes on depositing at 150 °C in rev-vdW-DF2. Only bare C atoms and chains become graphite, so any other fragments can jam the face, and delay that by over 100 K. Near or below the simulated amounts of C*, DFT's layers rebuild the face or react, so their saturation is unsure, and a real face may go on reacting.", "rev-vdW-DF2": 323.0, "r²SCAN+rVV10": 323.0, "optB88-vdW": 323.0}], "agreement": {"margin": 25.0, "all methods": {"on_each_member's_sign": {"agree": 3, "disagree": 0}, "on_each_pair's_order": {"agree": 0, "disagree": 0, "too_close_to_tell": 3}}, "r²SCAN+rVV10 against rev-vdW-DF2": {"on_each_member's_sign": {"agree": 3, "disagree": 0}, "on_each_pair's_order": {"agree": 0, "disagree": 0, "too_close_to_tell": 3}, "mean_difference": 0.0, "mean_absolute_difference_as_percent_of_the_mean_size": 0.0, "mean_absolute_difference_in_changes_between_members_as_percent_of_their_mean_size": null}, "optB88-vdW against rev-vdW-DF2": {"on_each_member's_sign": {"agree": 3, "disagree": 0}, "on_each_pair's_order": {"agree": 0, "disagree": 0, "too_close_to_tell": 3}, "mean_difference": 0.0, "mean_absolute_difference_as_percent_of_the_mean_size": 0.0, "mean_absolute_difference_in_changes_between_members_as_percent_of_their_mean_size": null}}}, {"quantity": "the lowest temperature at which the precursor by itself goes on depositing if its carbon can also become graphite with no barrier, in K", "methods_and_checks": ["Our own mean-field simulations of thermal ALD on one face of the film, every 25 °C from 50 to 650 °C, with rate constants from plane-wave DFT: rev-vdW-DF2's structures and vibrations, and each functional's single points. Doses are 10 Pa of the precursor for 2 s and 100 Pa of each co-reactant for 10 s. optB88-vdW is close kin to rev-vdW-DF2, and RPBE has no dispersion, which can give a molecule a false barrier to landing. The model has only the film's own surface and buries free carbon only where a quantity says so, so it can miss the decomposition that ends a real window. It assumes that by-products never return, so that an uphill cycle can run, that a dose of Si or B limits itself, and that just one layer of a compound film can react in a cycle, and mixes freely. It also assumes that H and a co-reactant's own species don't crowd the precursor's, though in DFT's layers they do. Many windows rest on that, so a note gives rev-vdW-DF2's value with shared crowding where it differs. Each cycle has its own list of steps, whose choice can change a carbon-bearing precursor's growth hundreds of times, and decide whether there is any. A full layer can jam, since a step's products need their whole size in it, which can give a false lack of growth. Growth can be very sensitive to those sizes: making one residue 7% smaller cut one cycle's a hundredfold, and giving fragments that differ only in H their own sizes, in place of one, moved some onsets by over 200 K, in several functionals alike. Growth counts as the film's where it's near its composition, the precursor doesn't go on depositing with its residues, and no one foreign solid stays favoured, with over one atom a nm² of its foreign elements on the face, through all the doses (in unlimited growth, the precursor's) of the last cycle, or of most of the last ones where they swing. One usually is after some dose, so a real film may be impure. Growth doesn't count as self-limited where a longer dose of the precursor, or of a co-reactant with Al or Zn, was found to raise the deposit steeply, to several layers. All four functionals put every checked deposition from a halide, a carbonyl or RuO4 too far uphill, by about half of its enthalpy's mean size, so a lack of growth, or etching, may be false even where they agree. This model missed our pass mark against published processes (70% of each outcome right, and temperatures within 50 K, better than guessing their median and 75% in order). So did an earlier version, whose cases guided its changes. It ran at its own doses, on flat faces, and is fitted to no case, but wasn't built blind to any. Growth counted, self-limited or not, at any temperature that the paper tried, unless one foreign solid stayed favoured. The figures are rev-vdW-DF2's. Its new cases are too few for a pass. Of 6 processes that grew the metal, it grew it in 3, but all of those are just old cases with one more dose. In 6 that grew an oxide or a nitride, it grew no metal, but nothing else either. For 7 precursors, its temperatures of decomposition were a mean 219 K from the published ones (42% of the absolute temperature; +162 K with its sign), or 120 K (23%; +40 K) if their carbon can become graphite, against 85 K for guessing their median. Many of the published ones are only upper bounds, and one is disputed. On the old cases, which are no test of the changes, it grew the metal in 19 of the 24 that did (RPBE in 4, and rev-vdW-DF2 in 2 if every adsorbate crowds every other), and wrongly in 3 of the 11 that didn't. It was off by 78 K (16%; +58 K) in 18 lowest reported temperatures of growth, against 47 K for guessing, and by 267 K (50%; +255 K) in 8 of decomposition, or 126 K (24%; +37 K) with graphite, against 86 K. Temperatures outside 50 to 650 °C count as those ends, and without graphite 9 of the 15 precursors didn't decompose below 650 °C. Most of the processes that grew the metal burn the ligands of Ru, Rh or Ir, and none confirms the model's growth from a chloride, or of a silicide or an aluminide. The model also missed our pass mark on published processes for Co, Cu, Ni, Pt, W and four nitrides, with no silicide or aluminide among them. They were listed beforehand, but the model was then changed after runs on closely related cycles, and a few weren't calculated. In rev-vdW-DF2 it grew the metal in 13 of 15 that did (7 if every adsorbate crowds every other, and 4 in RPBE), though two of those were only a Cu precursor's own decomposition. The count stayed at 13 until more of nitrogen's steps were added, which made it 14, but that came after these results had been seen, so the gain is no test. It grew the metal in just 2 of 12 more that had been set aside as poorer tests. It grew a conducting nitride in 2 of 10 that did, and only from 450 °C. Of 28 that gave an oxide, another nitride or nothing, it wrongly grew the conductor in 11 (4 with that crowding), and nothing in 14. With O₂ or O₃ as the only co-reactant, all 12 processes of Co, Cu, Ni and W really gave oxides, but it gave the metal in 7. It was off by a mean 122 K (23% of the absolute temperature; +89 K with its sign) in 11 lowest reported temperatures of growth, most of all on the nitrides, against 79 K for guessing their median. In 11 temperatures of decomposition, many only bounds and none on Cu or Ni, it was off by 264 K (51%; +264 K), or 135 K (26%; +84 K) with graphite, against 66 K. Those figures count as 650 °C the 2 that didn't grow below that, and the 7 that didn't decompose (1 with graphite)."], "members": [{"member": "Rh(100)", "note": "No temperature can be given in RPBE. The precursor's carbon has no sink in the model's main runs, so any that stays shuts the face, and limits the growth by assumption. A lack of deposition by the precursor alone, or a window's upper end, is therefore no sign that it's stable. In the other limit, if its carbon can also become graphite with no barrier, which may be too easy, the precursor alone first goes on depositing at 175 °C in rev-vdW-DF2. Only bare C atoms and chains become graphite, so any other fragments can jam the face, and delay that by over 100 K. Near or below the simulated amounts of O*, DFT's layers rebuild the face or react, so their saturation is unsure, and a real face may go on reacting.", "rev-vdW-DF2": 448.0, "r²SCAN+rVV10": 473.0, "optB88-vdW": 423.0}, {"member": "Rh(111)", "note": "No temperature can be given in RPBE. The precursor's carbon has no sink in the model's main runs, so any that stays shuts the face, and limits the growth by assumption. A lack of deposition by the precursor alone, or a window's upper end, is therefore no sign that it's stable. In the other limit, if its carbon can also become graphite with no barrier, which may be too easy, the precursor alone first goes on depositing at 150 °C in rev-vdW-DF2. Only bare C atoms and chains become graphite, so any other fragments can jam the face, and delay that by over 100 K.", "rev-vdW-DF2": 423.0, "r²SCAN+rVV10": 448.0, "optB88-vdW": 423.0}, {"member": "Rh(211)", "note": "No temperature can be given in RPBE. In the model all sites are alike, and each fragment and top has the best place that was found, so on this face every site can act as the step's edge, and the terraces have no paths of their own. The precursor's carbon has no sink in the model's main runs, so any that stays shuts the face, and limits the growth by assumption. A lack of deposition by the precursor alone, or a window's upper end, is therefore no sign that it's stable. In the other limit, if its carbon can also become graphite with no barrier, which may be too easy, the precursor alone first goes on depositing at 150 °C in rev-vdW-DF2. Only bare C atoms and chains become graphite, so any other fragments can jam the face, and delay that by over 100 K. Near or below the simulated amounts of C*, DFT's layers rebuild the face or react, so their saturation is unsure, and a real face may go on reacting.", "rev-vdW-DF2": 423.0, "r²SCAN+rVV10": 448.0, "optB88-vdW": 423.0}], "agreement": {"margin": 25.0, "all methods": {"on_each_member's_sign": {"agree": 3, "disagree": 0}, "on_each_pair's_order": {"agree": 0, "disagree": 0, "too_close_to_tell": 3}}, "r²SCAN+rVV10 against rev-vdW-DF2": {"on_each_member's_sign": {"agree": 3, "disagree": 0}, "on_each_pair's_order": {"agree": 0, "disagree": 0, "too_close_to_tell": 3}, "mean_difference": 25.0, "mean_absolute_difference_as_percent_of_the_mean_size": 5.8, "mean_absolute_difference_in_changes_between_members_as_percent_of_their_mean_size": null}, "optB88-vdW against rev-vdW-DF2": {"on_each_member's_sign": {"agree": 3, "disagree": 0}, "on_each_pair's_order": {"agree": 0, "disagree": 0, "too_close_to_tell": 3}, "mean_difference": -8.33, "mean_absolute_difference_as_percent_of_the_mean_size": 1.9, "mean_absolute_difference_in_changes_between_members_as_percent_of_their_mean_size": null}}}, {"quantity": "the width of the film's window of self-limited growth up to 400 °C, in K (25 for each temperature in it)", "methods_and_checks": ["Our own mean-field simulations of thermal ALD on one face of the film, every 25 °C from 50 to 650 °C, with rate constants from plane-wave DFT: rev-vdW-DF2's structures and vibrations, and each functional's single points. Doses are 10 Pa of the precursor for 2 s and 100 Pa of each co-reactant for 10 s. optB88-vdW is close kin to rev-vdW-DF2, and RPBE has no dispersion, which can give a molecule a false barrier to landing. The model has only the film's own surface and buries free carbon only where a quantity says so, so it can miss the decomposition that ends a real window. It assumes that by-products never return, so that an uphill cycle can run, that a dose of Si or B limits itself, and that just one layer of a compound film can react in a cycle, and mixes freely. It also assumes that H and a co-reactant's own species don't crowd the precursor's, though in DFT's layers they do. Many windows rest on that, so a note gives rev-vdW-DF2's value with shared crowding where it differs. Each cycle has its own list of steps, whose choice can change a carbon-bearing precursor's growth hundreds of times, and decide whether there is any. A full layer can jam, since a step's products need their whole size in it, which can give a false lack of growth. Growth can be very sensitive to those sizes: making one residue 7% smaller cut one cycle's a hundredfold, and giving fragments that differ only in H their own sizes, in place of one, moved some onsets by over 200 K, in several functionals alike. Growth counts as the film's where it's near its composition, the precursor doesn't go on depositing with its residues, and no one foreign solid stays favoured, with over one atom a nm² of its foreign elements on the face, through all the doses (in unlimited growth, the precursor's) of the last cycle, or of most of the last ones where they swing. One usually is after some dose, so a real film may be impure. Growth doesn't count as self-limited where a longer dose of the precursor, or of a co-reactant with Al or Zn, was found to raise the deposit steeply, to several layers. All four functionals put every checked deposition from a halide, a carbonyl or RuO4 too far uphill, by about half of its enthalpy's mean size, so a lack of growth, or etching, may be false even where they agree. This model missed our pass mark against published processes (70% of each outcome right, and temperatures within 50 K, better than guessing their median and 75% in order). So did an earlier version, whose cases guided its changes. It ran at its own doses, on flat faces, and is fitted to no case, but wasn't built blind to any. Growth counted, self-limited or not, at any temperature that the paper tried, unless one foreign solid stayed favoured. The figures are rev-vdW-DF2's. Its new cases are too few for a pass. Of 6 processes that grew the metal, it grew it in 3, but all of those are just old cases with one more dose. In 6 that grew an oxide or a nitride, it grew no metal, but nothing else either. For 7 precursors, its temperatures of decomposition were a mean 219 K from the published ones (42% of the absolute temperature; +162 K with its sign), or 120 K (23%; +40 K) if their carbon can become graphite, against 85 K for guessing their median. Many of the published ones are only upper bounds, and one is disputed. On the old cases, which are no test of the changes, it grew the metal in 19 of the 24 that did (RPBE in 4, and rev-vdW-DF2 in 2 if every adsorbate crowds every other), and wrongly in 3 of the 11 that didn't. It was off by 78 K (16%; +58 K) in 18 lowest reported temperatures of growth, against 47 K for guessing, and by 267 K (50%; +255 K) in 8 of decomposition, or 126 K (24%; +37 K) with graphite, against 86 K. Temperatures outside 50 to 650 °C count as those ends, and without graphite 9 of the 15 precursors didn't decompose below 650 °C. Most of the processes that grew the metal burn the ligands of Ru, Rh or Ir, and none confirms the model's growth from a chloride, or of a silicide or an aluminide. The model also missed our pass mark on published processes for Co, Cu, Ni, Pt, W and four nitrides, with no silicide or aluminide among them. They were listed beforehand, but the model was then changed after runs on closely related cycles, and a few weren't calculated. In rev-vdW-DF2 it grew the metal in 13 of 15 that did (7 if every adsorbate crowds every other, and 4 in RPBE), though two of those were only a Cu precursor's own decomposition. The count stayed at 13 until more of nitrogen's steps were added, which made it 14, but that came after these results had been seen, so the gain is no test. It grew the metal in just 2 of 12 more that had been set aside as poorer tests. It grew a conducting nitride in 2 of 10 that did, and only from 450 °C. Of 28 that gave an oxide, another nitride or nothing, it wrongly grew the conductor in 11 (4 with that crowding), and nothing in 14. With O₂ or O₃ as the only co-reactant, all 12 processes of Co, Cu, Ni and W really gave oxides, but it gave the metal in 7. It was off by a mean 122 K (23% of the absolute temperature; +89 K with its sign) in 11 lowest reported temperatures of growth, most of all on the nitrides, against 79 K for guessing their median. In 11 temperatures of decomposition, many only bounds and none on Cu or Ni, it was off by 264 K (51%; +264 K), or 135 K (26%; +84 K) with graphite, against 66 K. Those figures count as 650 °C the 2 that didn't grow below that, and the 7 that didn't decompose (1 with graphite)."], "members": [{"member": "Rh(100)", "note": "With shared crowding, 0 K. The precursor's own deposition leaves 0 K of rev-vdW-DF2's window if its carbon can also become graphite with no barrier. At 325 °C rev-vdW-DF2 favours solid C after Rh(C2H4)2(acac), by 0.66 eV an atom. The model keeps such atoms on top, for another dose to remove, so a real film may be less pure, or that solid. The precursor's carbon has no sink in the model's main runs, so any that stays shuts the face, and limits the growth by assumption. A lack of deposition by the precursor alone, or a window's upper end, is therefore no sign that it's stable. In the other limit, if its carbon can also become graphite with no barrier, which may be too easy, the precursor alone first goes on depositing at 175 °C in rev-vdW-DF2. Only bare C atoms and chains become graphite, so any other fragments can jam the face, and delay that by over 100 K. Near or below the simulated amounts of O*, DFT's layers rebuild the face or react, so their saturation is unsure, and a real face may go on reacting.", "rev-vdW-DF2": 200.0, "r²SCAN+rVV10": 175.0, "optB88-vdW": 225.0, "RPBE": 0.0}, {"member": "Rh(111)", "note": "With shared crowding, 0 K. The precursor's own deposition leaves 0 K of rev-vdW-DF2's window if its carbon can also become graphite with no barrier. At 350 °C rev-vdW-DF2 favours solid C after Rh(C2H4)2(acac), by 1.04 eV an atom. The model keeps such atoms on top, for another dose to remove, so a real film may be less pure, or that solid. The precursor's carbon has no sink in the model's main runs, so any that stays shuts the face, and limits the growth by assumption. A lack of deposition by the precursor alone, or a window's upper end, is therefore no sign that it's stable. In the other limit, if its carbon can also become graphite with no barrier, which may be too easy, the precursor alone first goes on depositing at 150 °C in rev-vdW-DF2. Only bare C atoms and chains become graphite, so any other fragments can jam the face, and delay that by over 100 K.", "rev-vdW-DF2": 150.0, "r²SCAN+rVV10": 100.0, "optB88-vdW": 150.0, "RPBE": 0.0}, {"member": "Rh(211)", "note": "With shared crowding, 0 K. The precursor's own deposition leaves 0 K of rev-vdW-DF2's window if its carbon can also become graphite with no barrier. At 300 °C rev-vdW-DF2 favours solid C after Rh(C2H4)2(acac), by 0.88 eV an atom. The model keeps such atoms on top, for another dose to remove, so a real film may be less pure, or that solid. In the model all sites are alike, and each fragment and top has the best place that was found, so on this face every site can act as the step's edge, and the terraces have no paths of their own. The precursor's carbon has no sink in the model's main runs, so any that stays shuts the face, and limits the growth by assumption. A lack of deposition by the precursor alone, or a window's upper end, is therefore no sign that it's stable. In the other limit, if its carbon can also become graphite with no barrier, which may be too easy, the precursor alone first goes on depositing at 150 °C in rev-vdW-DF2. Only bare C atoms and chains become graphite, so any other fragments can jam the face, and delay that by over 100 K. Near or below the simulated amounts of C*, DFT's layers rebuild the face or react, so their saturation is unsure, and a real face may go on reacting.", "rev-vdW-DF2": 225.0, "r²SCAN+rVV10": 225.0, "optB88-vdW": 250.0, "RPBE": 0.0}], "agreement": {"margin": 25.0, "all methods but RPBE": {"on_each_member's_sign": {"agree": 3, "disagree": 0}, "on_each_pair's_order": {"agree": 2, "disagree": 0, "too_close_to_tell": 1}}, "all methods": {"on_each_member's_sign": {"agree": 0, "disagree": 0, "too_close_to_tell": 3}, "on_each_pair's_order": {"agree": 0, "disagree": 0, "too_close_to_tell": 3}}, "r²SCAN+rVV10 against rev-vdW-DF2": {"on_each_member's_sign": {"agree": 3, "disagree": 0}, "on_each_pair's_order": {"agree": 2, "disagree": 0, "too_close_to_tell": 1}, "mean_difference": -25.0, "mean_absolute_difference_as_percent_of_the_mean_size": 13.0, "mean_absolute_difference_in_changes_between_members_as_percent_of_their_mean_size": 66.7}, "optB88-vdW against rev-vdW-DF2": {"on_each_member's_sign": {"agree": 3, "disagree": 0}, "on_each_pair's_order": {"agree": 2, "disagree": 0, "too_close_to_tell": 1}, "mean_difference": 16.7, "mean_absolute_difference_as_percent_of_the_mean_size": 8.7, "mean_absolute_difference_in_changes_between_members_as_percent_of_their_mean_size": 33.3}, "RPBE against rev-vdW-DF2": {"on_each_member's_sign": {"agree": 0, "disagree": 0, "too_close_to_tell": 3}, "on_each_pair's_order": {"agree": 0, "disagree": 0, "too_close_to_tell": 3}, "mean_difference": -192.0, "mean_absolute_difference_as_percent_of_the_mean_size": 100.0, "mean_absolute_difference_in_changes_between_members_as_percent_of_their_mean_size": 100.0}}}]}